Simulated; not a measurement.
{"material": "P2₁3 RuGe(100) on R-3c AlF₃(01-12)", "family": "junctions of semiconductors and insulators", "design": {"substrate": "AlF3", "film": "RuGe", "fit": 1}, "method": "One abrupt interface between two stoichiometric slabs in vacuum, at 0 K, with the film strained to the substrate. Indices are on the axes of each space group's standard setting. Each crystal was relaxed beforehand in r²SCAN+rVV10 in VASP. The learned potential PET-MAD ranked its faces and endings, and with D3 chose the arrangement, and but for magnetic metals and some other magnets set the film's thinning and inner displacements and each slab's far face, which DFT holds as they are. r²SCAN+rVV10 in our DFT code (PAW, 480 eV, dipole correction) relaxed up to 6 Å on each side of the interface, and the same atoms of each slab alone, for up to three pairs of endings. The values are those of the pair with the highest work of separation less the cost of its two cuts, which is the potential's less what the bare slabs gain in DFT. Band edges are those of the unstrained bulk crystals in HSE06, plus any spin–orbit shift from r²SCAN in VASP, lined up by the atoms' potentials in each slab's middle, and followed to the interface along any field there.", "check_against_measurements": {"summary": "The valence offsets were compared with published measurements on 103 pairs, whatever face was measured, and the conduction offsets on 40, many of them derived from measured gaps. They were 0.91 and 0.93 eV off (root mean square). Half of the valence offsets were within 0.38 eV, but 19 missed by over 1 eV, and the worst by 3.9 eV. Sorted afterwards, those with a face that is said to be made neutral by a partly filled plane, or with a warning of a field, did no better than predicting no change, and those with a gap of over 6 eV were about 1.2 eV off. The work and the dipole are unchecked. About a fifth of the library was added after this comparison: most of its magnets, ordered alloys and semimetals, every crystal of over 24 atoms, and those with Pr, Nd or a noble gas.", "properties": {"valence offset": {"bar": "missed, with a mean error in a change of 0.92 eV, against a bar of 0.35 and 1.76 for predicting no change", "least_change_taken_as_resolved": "0.95 eV"}, "conduction offset": {"bar": "missed, with a mean error in a change of 0.70 eV, against a bar of 0.35 and 1.42 for predicting no change", "least_change_taken_as_resolved": "0.95 eV"}}}, "known_limit": "Our DFT code often warns that a k-mesh, which is shifted off Γ, lacks the crystal's symmetry. For 107 bulk crystals with that warning, the HSE06 gaps were within 0.1 eV of VASP's. Its effect on the slabs is untested.", "warnings": ["Nothing tests how far the two crystals would react in time, or whether this interface could be grown. Other faces, endings or oxygen contents can give very different values."], "caution": "Some of these results are doubtful; see the notes after them.", "substrate": {"formula": "AlF3", "space_group": "R-3c", "lattice_lengths_A": [4.795, 4.795, 12.48], "face": "(01-12)", "cells_in_the_ending": 1, "outer_planes_before_relaxing": "F, F₂ at 1.4 Å, Al₂ at 1.7 Å, F₂ at 2.1 Å (the cut goes through a plane of F₂, and leaves it partly filled, with F)", "on_the_relaxed_bare_face": "each element's outermost atom lies at a depth of 0.0 Å for F and 1.6 Å for Al", "hse06_gap_eV": 10.75, "r2scan_rvv10_gap_without_spin_orbit_coupling_eV": 9.22, "spin_orbit_coupling_included": false, "bare_ionisation_energy_eV": 13.55, "bare_electron_affinity_eV": 2.8}, "film": {"formula": "RuGe", "space_group": "P2_13", "lattice_lengths_A": [4.843, 4.843, 4.843], "face": "(100)", "cells_in_the_ending": 1, "outer_planes_before_relaxing": "RuGe, RuGe at 1.1 Å, RuGe at 2.5 Å", "on_the_relaxed_bare_face": "each element's outermost atom lies at a depth of 0.0 Å for Ge and 0.1 Å for Ru", "note": "The lattice lengths are the unstrained crystal's, and the bare levels the strained film's.", "hse06_gap_eV": 0.55, "r2scan_rvv10_gap_without_spin_orbit_coupling_eV": 0.19, "spin_orbit_coupling_included": true, "bare_ionisation_energy_eV": 4.93, "bare_electron_affinity_eV": 4.38}, "fit": "1 cell of RuGe(100) on 1 of AlF₃(01-12), with [001] along [2-1-10], in 24.0 Å² and 88 atoms; the film is strained by +3.2% and −1.0% in the plane and −0.8% along its normal", "values": {"valence_offset_eV": 8.78, "conduction_offset_eV": -1.42, "work_of_separation_J_per_m2": 0.54, "shortest_distance_across_A": 2.25, "interface_dipole_eV": 0.16, "alignment": "straddling (type I), with the lower conduction edge in RuGe and the higher valence edge in RuGe"}, "standard_errors": {}, "definitions": {"valence_offset_eV": "The film's valence edge less the substrate's.", "conduction_offset_eV": "The film's conduction edge less the substrate's.", "work_of_separation_J_per_m2": "The energy to part the interface into two relaxed slabs, with the film still strained.", "shortest_distance_across_A": "The shortest distance between an atom of the substrate and one of the film.", "interface_dipole_eV": "How far joining raises the film's levels against the substrate's, from where a common vacuum level puts them."}, "search": ["the learned potential PET-MAD, with D3's dispersion, relaxed 32 placings, and has a work of separation of 0.76 J/m² for this one", "AlF₃ ends, before relaxing and in one cell of its face, in F, F₂ at 1.4 Å, Al₂ at 1.7 Å, F₂ at 2.1 Å (the cut goes through a plane of F₂, and leaves it partly filled, with F)", "RuGe ends, before relaxing and in one cell of its face, in RuGe, RuGe at 1.1 Å, RuGe at 2.5 Å", "RuGe is chiral, and the search may have laid it in either hand"], "other_endings": [], "bonding": "shortest distance across 2.25 Å (Ru–F, the film's atom first); contacts within 1.17 times their covalent radii and 0.7 Å of both atoms' shortest: Ru–F 4.2 per nm² at 2.25 Å", "structure": {"cell_A": [[4.795, 0.0, 0.0], [0.0, 4.997, 0.0], [0.0, 0.0, 60.48]], "symbols": "F F F Al Al F F F F F F Al Al F F F F F F Al Al F F F F F F Al Al F F F F F F Al Al F F F F F F Al Al F F F Ru Ge Ge Ru Ru Ge Ge Ru Ru Ge Ge Ru Ru Ge Ge Ru Ru Ge Ge Ru Ru Ge Ge Ru Ru Ge Ge Ru Ru Ge Ge Ru Ru Ge Ge Ru Ru Ge Ge Ru", "substrate_atoms": 48, "positions_from_the_learned_potential_A": [[4.31, 1.12, 7.62], [1.52, 2.05, 9.0], [1.11, 4.5, 8.95], [0.03, 0.99, 9.2], [2.39, 3.46, 9.55], [3.43, 4.88, 9.67], [3.85, 2.48, 9.71], [1.85, 3.39, 11.2], [0.47, 0.88, 11.06], [3.83, 4.3, 12.49], [3.35, 1.81, 12.5], [2.4, 3.29, 12.9], [0.01, 0.79, 12.82], [0.96, 2.27, 13.21], [1.44, 4.77, 13.21], [4.31, 0.69, 14.59], [2.88, 3.19, 14.59], [1.44, 1.61, 15.97], [0.96, 4.11, 15.97], [4.8, 0.59, 16.32], [2.4, 3.09, 16.32], [3.35, 4.57, 16.67], [3.84, 2.07, 16.67], [1.91, 2.99, 18.05], [0.48, 0.49, 18.05], [3.84, 3.91, 19.43], [3.35, 1.41, 19.43], [2.4, 2.89, 19.78], [4.8, 0.4, 19.78], [0.96, 1.88, 20.13], [1.44, 4.38, 20.13], [4.31, 0.3, 21.51], [2.88, 2.8, 21.51], [1.47, 1.21, 22.9], [0.97, 3.69, 22.91], [0.01, 0.19, 23.18], [2.42, 2.69, 23.24], [3.38, 4.17, 23.63], [3.86, 1.67, 23.62], [1.95, 2.59, 25.05], [0.56, 0.1, 24.92], [3.82, 3.57, 26.47], [3.36, 0.98, 26.43], [2.37, 2.49, 26.82], [0.04, 0.01, 26.55], [0.9, 1.44, 27.13], [1.35, 3.99, 27.13], [2.86, 2.39, 28.45], [3.55, 0.88, 52.74], [1.17, 1.57, 52.86], [3.55, 3.38, 52.14], [1.22, 4.25, 51.84], [0.15, 1.87, 50.58], [2.62, 0.81, 50.47], [0.27, 4.14, 49.59], [2.52, 3.11, 49.44], [3.66, 0.61, 48.25], [1.1, 1.67, 48.06], [3.52, 3.33, 47.22], [1.26, 4.35, 47.04], [0.1, 1.84, 45.83], [2.67, 0.78, 45.66], [0.25, 4.12, 44.81], [2.51, 3.09, 44.64], [3.67, 0.61, 43.43], [1.1, 1.67, 43.25], [3.52, 3.33, 42.41], [1.26, 4.35, 42.24], [0.1, 1.84, 41.03], [2.67, 0.78, 40.85], [0.25, 4.12, 40.01], [2.51, 3.09, 39.84], [3.67, 0.61, 38.62], [1.1, 1.67, 38.45], [3.52, 3.33, 37.61], [1.26, 4.35, 37.43], [0.1, 1.84, 36.22], [2.67, 0.78, 36.04], [0.27, 4.12, 35.18], [2.52, 3.08, 35.01], [3.66, 0.58, 33.82], [1.1, 1.62, 33.68], [3.51, 3.29, 32.75], [1.22, 4.34, 32.68], [0.17, 1.74, 31.43], [2.65, 0.82, 31.19], [0.17, 4.12, 30.42], [2.56, 3.33, 30.46]], "relaxed_positions_A": [[4.31, 1.12, 7.62], [1.52, 2.05, 9.0], [1.11, 4.5, 8.95], [0.03, 0.99, 9.2], [2.39, 3.46, 9.55], [3.43, 4.88, 9.67], [3.85, 2.48, 9.71], [1.85, 3.39, 11.2], [0.47, 0.88, 11.06], [3.83, 4.3, 12.49], [3.35, 1.81, 12.5], [2.4, 3.29, 12.9], [0.01, 0.79, 12.82], [0.96, 2.27, 13.21], [1.44, 4.77, 13.21], [4.31, 0.69, 14.59], [2.88, 3.19, 14.59], [1.44, 1.61, 15.97], [0.96, 4.11, 15.97], [4.8, 0.59, 16.32], [2.4, 3.09, 16.32], [3.35, 4.57, 16.67], [3.84, 2.07, 16.67], [1.91, 2.99, 18.05], [0.48, 0.49, 18.05], [3.84, 3.91, 19.43], [3.35, 1.41, 19.43], [2.4, 2.89, 19.78], [4.8, 0.4, 19.78], [0.96, 1.88, 20.13], [1.44, 4.38, 20.13], [4.31, 0.3, 21.51], [2.88, 2.8, 21.51], [1.46, 1.21, 22.88], [0.97, 3.7, 22.89], [0.01, 0.19, 23.21], [2.41, 2.69, 23.26], [3.37, 4.17, 23.6], [3.86, 1.67, 23.59], [1.95, 2.57, 25.01], [0.53, 0.1, 24.92], [3.81, 3.57, 26.39], [3.36, 0.98, 26.41], [2.39, 2.49, 26.81], [0.03, 0.0, 26.6], [0.92, 1.43, 27.09], [1.36, 3.97, 27.07], [2.91, 2.41, 28.41], [3.56, 0.93, 52.69], [1.18, 1.62, 52.81], [3.56, 3.44, 52.09], [1.23, 4.3, 51.79], [0.16, 1.93, 50.53], [2.63, 0.87, 50.42], [0.28, 4.2, 49.54], [2.53, 3.16, 49.39], [3.67, 0.66, 48.21], [1.12, 1.72, 48.01], [3.54, 3.38, 47.17], [1.27, 4.41, 47.0], [0.11, 1.9, 45.78], [2.68, 0.84, 45.61], [0.26, 4.18, 44.76], [2.52, 3.14, 44.6], [3.68, 0.66, 43.38], [1.12, 1.72, 43.2], [3.54, 3.38, 42.36], [1.27, 4.41, 42.19], [0.11, 1.9, 40.98], [2.68, 0.84, 40.8], [0.26, 4.18, 39.96], [2.52, 3.14, 39.79], [3.68, 0.66, 38.58], [1.12, 1.72, 38.4], [3.54, 3.38, 37.56], [1.27, 4.41, 37.38], [0.11, 1.9, 36.17], [2.68, 0.84, 36.0], [0.28, 4.17, 35.13], [2.52, 3.13, 34.98], [3.65, 0.64, 33.79], [1.11, 1.68, 33.63], [3.53, 3.38, 32.72], [1.23, 4.4, 32.65], [0.14, 1.8, 31.42], [2.63, 0.87, 31.12], [0.24, 4.13, 30.35], [2.62, 3.39, 30.42]], "largest_force_eV_per_A": 0.053}, "notes_on_the_results": {"warnings": ["AlF₃'s bare levels, and so the dipole, are those of its partly filled plane, and may be far from a real surface's. So may the line-up, where the crystals hardly bond.", "Alone, the slab of RuGe has states deep in its gap, as a face that isn't fully reconstructed does. Its bare levels, the dipole and the work may therefore be far from a real surface's, and so may the line-up where the crystals hardly bond.", "The joined cell has next to no gap in r²SCAN, so the offsets depend on how the states there are filled."]}, "run_times": ["structure search with the learned potential PET-MAD and D3 (88 atoms): 254 s on 16 vCPUs (AMD EPYC).", "r²SCAN+rVV10 potentials and edges of a bulk crystal in our DFT code, 2 runs (8 atoms): 8 to 9 s each on 16 vCPUs (AMD EPYC).", "HSE06 band edges of a bulk crystal in our DFT code, 2 runs (8 atoms): 10 to 30 s each on 16 vCPUs (Intel Xeon).", "r²SCAN+rVV10 relaxation of a slab in our DFT code, 3 runs (40 to 88 atoms): 111 to 777 s each on 16 vCPUs (Intel Xeon).", "r²SCAN+rVV10 single point of a slab in our DFT code, 3 runs (40 to 88 atoms): 54 to 138 s each on 16 vCPUs (Intel Xeon)."]}